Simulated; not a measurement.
{"series": "Core-level shifts of Y in zircon, ZrSiO₄", "what_changes": "its site, its partner and the charge", "about": "These values are gathered from the members' own records, and the series may have further members that aren't given here. A pair of members is compared in the methods that have both. The methods disagree on it if two put it in opposite orders, each by more than any stated margin, and it's otherwise too close to tell if one is within that margin. Signs are counted likewise. A percentage is null where the mean size is within the margin. Agreement between methods doesn't show that they're right.", "quantities": [{"quantity": "its Y 3d shift, against the line of Y_Zr(-1) in the same crystal, in eV", "methods_and_checks": ["Each is a ΔSCF shift in VASP, with a whole core hole, on r²SCAN's structure in a cell of 180 sites, and is positive for a higher binding energy. A small v is a vacancy. This method missed its lab check: r²SCAN's shifts of hosts' atoms were a mean 56% off those measured for the same bonds at surfaces, at interfaces and in films, mostly too large at charged defects and too small at neutral ones, and its shifts of guests were 89% off. That of Si–H in silicon had the wrong sign, and no metal's line was checked."], "members": [{"member": "F_O–Y_Zr(0)", "note": "The Y has 7 O at 2.16 to 2.40 Å and 1 F at 2.33 Å.", "r²SCAN": 0.58, "HSE06": 0.6, "PBEsol": 0.56}, {"member": "P_Si–Y_Zr(0)", "note": "The Y has 8 O at 2.22 to 2.44 Å.", "r²SCAN": 0.45, "HSE06": 0.47, "PBEsol": 0.44}, {"member": "Y_Zr–H_i(0)", "note": "The Y has 8 O at 2.20 to 2.52 Å.", "r²SCAN": 0.48, "HSE06": 0.5, "PBEsol": 0.46}, {"member": "Y_Zr–v_O(+1)", "note": "The Y has 7 O at 2.15 to 2.38 Å.", "r²SCAN": 0.96, "HSE06": 0.99, "PBEsol": 0.94}, {"member": "Y_Zr–v_O(-1)", "note": "The Y has 7 O at 2.23 to 2.39 Å.", "r²SCAN": 0.11, "HSE06": 0.12, "PBEsol": 0.1}], "agreement": {"margin": 0.1, "all methods": {"on_each_member's_sign": {"agree": 4, "disagree": 0, "too_close_to_tell": 1}, "on_each_pair's_order": {"agree": 8, "disagree": 0, "too_close_to_tell": 2}}, "HSE06 against r²SCAN": {"on_each_member's_sign": {"agree": 5, "disagree": 0}, "on_each_pair's_order": {"agree": 8, "disagree": 0, "too_close_to_tell": 2}, "mean_difference": 0.02, "mean_absolute_difference_as_percent_of_the_mean_size": 3.9, "mean_absolute_difference_in_changes_between_members_as_percent_of_their_mean_size": 2.2}, "PBEsol against r²SCAN": {"on_each_member's_sign": {"agree": 4, "disagree": 0, "too_close_to_tell": 1}, "on_each_pair's_order": {"agree": 8, "disagree": 0, "too_close_to_tell": 2}, "mean_difference": -0.016, "mean_absolute_difference_as_percent_of_the_mean_size": 3.1, "mean_absolute_difference_in_changes_between_members_as_percent_of_their_mean_size": 1.6}}}]}